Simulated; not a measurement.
{"series": "Adsorption of the hydrides of group 15 on bare Cu₂O(111)", "what_changes": "the element", "about": "These values are gathered from the members' own records, and the series may have further members that aren't given here. A pair of members is compared in the methods that have both. The methods disagree on it if two put it in opposite orders, each by more than any stated margin, and it's otherwise too close to tell if one is within that margin. Signs are counted likewise. A percentage is null where the mean size is within the margin. Agreement between methods doesn't show that they're right.", "quantities": [{"quantity": "adsorption energy, in eV", "methods_and_checks": ["Plane-wave PAW DFT, with one adsorbate in a periodic slab's cell. A learned potential proposed the poses, r²SCAN+rVV10 relaxed the best, and the other functionals took its lowest structure, which they relaxed again on metals and left as it was elsewhere, so another form may be lower in them. Each value is for the lowest structure found in which the adsorbate stays whole, counted from the clean slab and the free adsorbate, and is negative for binding. A member that reacted in every start, or in effect in its lowest structure, is missing. Reactions weren't searched for and no barrier was calculated, so a member with no remark on a lower product may be only metastable too. Members can also differ in their cell, as each one's coverage shows, and unlike surfaces in their slab's thickness and in how fully they're ended."], "members": [{"member": "NH3", "note": "0.8 per nm²; N bonded to the surface's Cu at 1.91 Å; counted from another form of the clean slab, 0.11 eV below its first in r²SCAN+rVV10", "r²SCAN+rVV10": -1.61, "rev-vdW-DF2": -1.51, "RPBE-D3": -1.57, "HSE06-D3": -1.69, "ωB97M-V": -1.79}, {"member": "PH3", "note": "0.8 per nm²; P bonded to the surface's Cu at 2.13 Å; counted from a metastable form of the clean slab; its class is unchecked against measurements; its own record has a doubt", "r²SCAN+rVV10": -1.63, "rev-vdW-DF2": -1.49, "RPBE-D3": -1.58, "HSE06-D3": -1.74, "ωB97M-V": -1.64}, {"member": "AsH3", "note": "0.8 per nm²; As bonded to the surface's Cu at 2.25 Å; counted from a metastable form of the clean slab; its class is unchecked against measurements; its own record has a doubt", "r²SCAN+rVV10": -1.31, "rev-vdW-DF2": -1.17, "RPBE-D3": -1.31, "HSE06-D3": -1.51, "ωB97M-V": -1.4}], "agreement": {"margin": 0.05, "all methods": {"on_each_member's_sign": {"agree": 3, "disagree": 0}, "on_each_pair's_order": {"agree": 2, "disagree": 0, "too_close_to_tell": 1}}, "rev-vdW-DF2 against r²SCAN+rVV10": {"on_each_member's_sign": {"agree": 3, "disagree": 0}, "on_each_pair's_order": {"agree": 2, "disagree": 0, "too_close_to_tell": 1}, "mean_difference": 0.127, "mean_absolute_difference_as_percent_of_the_mean_size": 8.4, "mean_absolute_difference_in_changes_between_members_as_percent_of_their_mean_size": 12.5}, "RPBE-D3 against r²SCAN+rVV10": {"on_each_member's_sign": {"agree": 3, "disagree": 0}, "on_each_pair's_order": {"agree": 2, "disagree": 0, "too_close_to_tell": 1}, "mean_difference": 0.03, "mean_absolute_difference_as_percent_of_the_mean_size": 2.0, "mean_absolute_difference_in_changes_between_members_as_percent_of_their_mean_size": 15.6}, "HSE06-D3 against r²SCAN+rVV10": {"on_each_member's_sign": {"agree": 3, "disagree": 0}, "on_each_pair's_order": {"agree": 2, "disagree": 0, "too_close_to_tell": 1}, "mean_difference": -0.13, "mean_absolute_difference_as_percent_of_the_mean_size": 8.6, "mean_absolute_difference_in_changes_between_members_as_percent_of_their_mean_size": 37.5}, "ωB97M-V against r²SCAN+rVV10": {"on_each_member's_sign": {"agree": 3, "disagree": 0}, "on_each_pair's_order": {"agree": 2, "disagree": 0, "too_close_to_tell": 1}, "mean_difference": -0.0933, "mean_absolute_difference_as_percent_of_the_mean_size": 6.2, "mean_absolute_difference_in_changes_between_members_as_percent_of_their_mean_size": 53.1}}}]}